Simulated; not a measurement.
{"film": "amorphous In–Ga–Zn oxide (In:Ga:Zn = 1:3:2)", "defect": "one added Cl", "series": "Added Cl atoms in amorphous In–Ga–Zn oxide (In:Ga:Zn = 1:3:2), from site to site", "method": "Plane-wave PAW DFT in our DFT code, at the one k-point (¼, ¼, ¼) and at the film's own fixed lattice. r²SCAN found the structures, with the middle of a smooth cutoff at 330 eV in the searches and then at 540 eV. HSE06, DD-PBE0 and HISS are single points at those structures, at 510 eV. DD-PBE0 has 1/ε∞ = 0.294 of exact exchange, by the film's calculated ε∞, and HISS is a double range-separated hybrid. An even number of electrons was relaxed without spin, and then tested for a lower magnetic state in r²SCAN, but not in the hybrids. \"HSE06, relaxed\" is no single point, but has each structure converged again in HSE06. At each charge DFT relaxed starting structures about the site. Where a first round of those gave a form of the wanted sort, with an even number of electrons, a learned potential proposed more. The lowest form of that sort was taken, which needn't be the lowest in the cell. Where hops were searched, it then settled, step by step, into any lower minimum that it reaches with its charge kept, either over less than 0.2 eV or, if that minimum is no hop away, by a way no higher than its lowest hop. The film wasn't annealed about it. Only the ion Cl⁻ was searched, between the film's atoms or in the place of an O that it pushes out. The first starts lay within about 3.5 Å of the chosen O, and were followed wherever they relaxed to. A hop moves the defect by over 1.5 Å, or changes which anions are bonded to each other. It keeps its charge all the way, and in r²SCAN has a barrier back of at least 0.15 eV. Ways on which the charge leaves for a band weren't aimed at, and don't count. A move of under 2.5 Å counts only if the ion both loses a metal and gains one. Changing places with an O was hardly searched. A hop may only cross the void that it's in, and leaving that can take several times as much, so the lowest doesn't show how mobile it is. A hop's barrier is r²SCAN's highest saddle over the start, with no zero-point energy or correction for images. Where it has several, those within 0.1 eV of that one were tested too, and some lower ones, as where its prefactor is large. Its rate adds the waiting time over any of them that lengthens the wait by a quarter or more in some method. An untested one may still be the slowest. A rate is along that one way, and counts no time in any minimum but the start. A hop's end may fall further. A single hop may be undone, so these aren't the activation energies of diffusion. Climbing-image nudged elastic bands (NEBs) ran towards the likeliest neighbouring minima. A saddle was sought at each hump, and any that converged was relaxed down both sides, until saddles, or NEBs with no hump, joined the two ends, or a few rounds had run. The lowest hops found are given, with each sort of end in turn. Rates are from harmonic transition-state theory with quantum modes and no thermal expansion, times Skodje and Truhlar's tunnelling factor for a parabolic barrier. A prefactor is one saddle's rate divided by exp(−barrier/kT), so it includes the zero-point energy, which the barrier leaves out. Every method's rate has r²SCAN's prefactor, in which any other mode within 15 cm⁻¹ of zero counts as 15. The modes are the whole cell's, at the lower cutoff. Structures and charges are r²SCAN's. A way that was still unjoined after a few rounds of NEBs was dropped, unless those put it under every joined hop, in which case more were run. In, Ga and Zn count as bonded to O, F or N within 2.65, 2.35 and 2.5 Å, and to Cl within 0.35 more. Two anions are bonded within 2.1 Å, or 2.3 with Cl. A metal's count of O leaves out an added O₂. Its bond to O is broken or made if it passes that length by 0.15 Å on both sides.", "film's_making": "The film is modelled by 8 cubic, periodic and stoichiometric cells of 168 atoms, with no surface and no hydrogen of their own. A learned potential cooled each from a melt, at 10 K/ps from 1,900 to 700 K, at no pressure. r²SCAN relaxed the cells to zero pressure, though a cube keeps a shear stress of about 1 GPa, and aged them: it put a vacancy (neutral, and +2) or a proton at each O, or a hydride beside each metal atom, relaxed, undid that and relaxed again, and kept any form that was over 0.04 eV lower with no O–O or metal–metal bond. A wider search can still find lower ones. A sputtered or ALD film isn't made so, and its structure may differ.", "known_errors": "At 14 sites of seven such defects in two compositions, r²SCAN's search was repeated with about twice the starts and paths. Two, of F and Cl in an O's place, found lower starts and hadn't ended. Of the others' 14 lowest barriers, eight stayed within 0.05 eV, and six fell, by 3 to 23%, so a lower hop is often missed. Converged again in cells four times as large, in r²SCAN at the lower cutoff, 13 barriers moved by 0.06 eV (root mean square; 4% of their mean), and one of them by about 20%. Another, which moves 26 atoms, didn't converge there. At the same structures, 94 r²SCAN barriers, none of them O₂'s, differed in VASP by 0.05 eV (root mean square; 4% of their mean), and the oxide ion's by 9%. Against the RPA at the same structures, 131 barriers of F, Cl, N₂ and the oxide ion differed by 8% in r²SCAN, 4% in HSE06, 5% in DD-PBE0 and 14% in HISS (root mean squares, over their mean of 1.3 eV). These defects' prefactors weren't tested, and nor was the harmonic approximation.", "lab_check": "We know of no measured barrier or rate that is surely this defect's, so these values are unchecked.", "cell": {"atoms": "In12 Ga36 Zn24 O96", "side_Å": 12.82, "film's_density_g/cm³": 5.48}, "site": "cell 1, site 145, an O that was chosen at random, apart from its cell's others", "charges": [{"charge": "−1", "start": {"it_is": "a chloride ion", "its_anions": [{"atom": "Cl", "its_metals_(and_how_many_O_each_has)": "Ga at 2.39 Å (4 O), Zn at 2.49 Å (4 O), Zn at 2.64 Å (4 O)", "Bader_charge_e": -0.67}]}, "search": "21 relaxations at neighbouring places, 25 NEBs and 22 saddles, some of which may be the same", "hops": [{"hop": "Cl moves to another place", "its_move_Å": 3.9, "its_metals": {"kept": "none", "lost": "GaZn2", "gained": "InZn2"}, "saddles_on_the_way": 3, "film's_change": {"furthest_move": "Cl by 3.90 Å", "move_over_0.5_Å": "1 Cl, 9 O, 4 Zn, 1 In and 1 Ga", "bonds_broken": "2 In–O and 3 Zn–O", "bonds_made": "1 In–O, 2 Ga–O and 3 Zn–O"}, "saddle": {"its_unstable_mode_moves_most": "Cl", "its_anions": [{"atom": "Cl", "its_metals_(and_how_many_O_each_has)": "Zn at 2.40 Å (4 O), In at 2.49 Å (4 O), Zn at 2.64 Å (4 O)", "Bader_charge_e": -0.67}], "atoms_within_3.5_Å_of_the_moving_Cl_xyz": "Cl 0.00 0.00 0.00; Zn 0.21 -1.54 1.82; In -1.01 2.02 -1.05; Zn 1.52 -1.74 -1.29; O 0.37 -2.72 0.19; Zn -1.14 -2.41 -1.00; O 1.01 2.41 -1.37; O -0.10 -1.90 -2.56; O 1.06 -0.28 3.00; O -2.01 0.87 -2.46; O -1.47 2.87 0.77; Zn 1.72 1.19 -2.66; O -1.28 1.06 3.04; Ga -0.49 2.57 2.30; O 1.19 2.84 1.63", "imaginary_wavenumber_cm⁻¹": 40}, "end": {"it_is": "a chloride ion", "its_anions": [{"atom": "Cl", "its_metals_(and_how_many_O_each_has)": "Zn at 2.45 Å (4 O), In at 2.46 Å (4 O), Zn at 2.55 Å (4 O)", "Bader_charge_e": -0.66}]}, "end_over_the_start_eV": {"r²SCAN": 1.77, "HSE06": 1.81, "DD-PBE0": 1.81, "HISS": 1.9, "HSE06, relaxed": 1.8}, "barrier_eV": {"r²SCAN": 1.99, "HSE06": 2.05, "DD-PBE0": 2.06, "HISS": 2.2, "HSE06, relaxed": 2.0}, "barrier's_range_across_methods": {"eV": 0.21, "percent_of_their_mean": 10}, "zero-point_change_eV": -0.05, "other_saddles_that_slow_it": [{"over_r²SCAN's_highest_eV": {"r²SCAN": -0.01, "HSE06": 0.02, "DD-PBE0": 0.04, "HISS": 0.07}, "imaginary_wavenumber_cm⁻¹": 59, "zero-point_change_eV": -0.05, "prefactor_THz": {"100 °C": 110.0, "250 °C": 97.0, "400 °C": 91.0}}, {"over_r²SCAN's_highest_eV": {"r²SCAN": -0.06, "HSE06": -0.03, "DD-PBE0": 0.01, "HISS": 0.06}, "imaginary_wavenumber_cm⁻¹": 55, "zero-point_change_eV": -0.08, "prefactor_THz": {"100 °C": 5700.0, "250 °C": 4500.0, "400 °C": 4100.0}}], "rates": {"100 °C": {"prefactor_THz": 3100.0, "log10_of_the_rate_per_second": {"r²SCAN": -12.7, "HSE06": -13.9, "DD-PBE0": -14.4, "HISS": -16.5, "HSE06, relaxed": -13.3}, "range_in_decades": 3.8}, "250 °C": {"prefactor_THz": 2800.0, "log10_of_the_rate_per_second": {"r²SCAN": -5.1, "HSE06": -5.9, "DD-PBE0": -6.3, "HISS": -7.8, "HSE06, relaxed": -5.5}, "range_in_decades": 2.7}, "400 °C": {"prefactor_THz": 2700.0, "log10_of_the_rate_per_second": {"r²SCAN": -0.9, "HSE06": -1.5, "DD-PBE0": -1.8, "HISS": -3.0, "HSE06, relaxed": -1.2}, "range_in_decades": 2.1}}, "notes": ["Its prefactor is unusually large, as the modes are much softer at the saddle. The harmonic rate may be too high.", "Its rates count the other saddles given too, while the barrier and the prefactor beside them are those of r²SCAN's highest alone. A height over it is from single points at both saddles, as the search left them, with spin tested only at a narrow gap. Relaxed HSE06 takes HSE06's.", "Much of the cell rearranges on the way, so its barrier and prefactor may depend strongly on the cell's size."]}, {"hop": "Cl moves to another place", "its_move_Å": 2.37, "its_metals": {"kept": "none", "lost": "GaZn2", "gained": "InGa"}, "saddles_on_the_way": 1, "film's_change": {"furthest_move": "Cl by 2.37 Å", "move_over_0.5_Å": "1 Cl, 4 O, 1 Zn and 1 Ga", "bonds_broken": "1 In–O and 1 Zn–O", "bonds_made": "1 In–O and 2 Zn–O"}, "saddle": {"its_unstable_mode_moves_most": "O", "its_anions": [{"atom": "Cl", "its_metals_(and_how_many_O_each_has)": "In at 2.59 Å (5 O), Zn at 2.66 Å (4 O)", "Bader_charge_e": -0.69}], "moving_O's_metals": "Ga at 1.77 Å (4 O), Ga at 1.82 Å (4 O)", "atoms_within_3.5_Å_of_the_moving_O_xyz": "O 0.00 0.00 0.00; Ga 1.01 1.46 0.13; Ga -1.06 -0.95 1.13; O -2.25 -1.34 -0.25; Zn 0.02 0.46 -2.68; O 1.82 1.22 -1.64; Cl 1.02 -2.53 0.44; O -0.18 2.52 1.13; O 0.53 -1.41 -2.35; O -0.98 0.16 2.68; O 2.62 1.15 1.00; O -1.04 1.98 -2.07; Zn 2.35 -0.77 -1.79; Zn -2.04 2.34 0.56; In -1.39 -2.14 -1.89; In 2.75 -0.98 1.59; Ga -0.11 1.80 2.87", "imaginary_wavenumber_cm⁻¹": 108}, "end": {"it_is": "a chloride ion", "its_anions": [{"atom": "Cl", "its_metals_(and_how_many_O_each_has)": "Ga at 2.29 Å (4 O), In at 2.51 Å (5 O)", "Bader_charge_e": -0.66}]}, "end_over_the_start_eV": {"r²SCAN": 1.94, "HSE06": 2.05, "DD-PBE0": 2.11, "HISS": 2.25, "HSE06, relaxed": 2.04}, "barrier_eV": {"r²SCAN": 2.29, "HSE06": 2.37, "DD-PBE0": 2.41, "HISS": 2.52, "HSE06, relaxed": 2.36}, "barrier's_range_across_methods": {"eV": 0.22, "percent_of_their_mean": 9}, "zero-point_change_eV": -0.03, "rates": {"100 °C": {"prefactor_THz": 96.0, "log10_of_the_rate_per_second": {"r²SCAN": -17.0, "HSE06": -18.0, "DD-PBE0": -18.5, "HISS": -20.0, "HSE06, relaxed": -17.9}, "range_in_decades": 3.0}, "250 °C": {"prefactor_THz": 92.0, "log10_of_the_rate_per_second": {"r²SCAN": -8.1, "HSE06": -8.8, "DD-PBE0": -9.2, "HISS": -10.3, "HSE06, relaxed": -8.8}, "range_in_decades": 2.2}, "400 °C": {"prefactor_THz": 90.0, "log10_of_the_rate_per_second": {"r²SCAN": -3.2, "HSE06": -3.8, "DD-PBE0": -4.1, "HISS": -4.9, "HSE06, relaxed": -3.7}, "range_in_decades": 1.7}}}], "barriers_of_the_other_hops_that_were_found,_in_r²SCAN_at_the_lower_cutoff_eV": [2.52, 3.08]}], "note_on_the_runs": "A run of rough relaxations has up to four, with the time of all and the steps of the longest.", "run_times": ["rough r²SCAN relaxations of a search, in our DFT code, 6 runs (169 atoms): 229 to 1,559 s each on 4 vCPUs (AMD EPYC, Intel Xeon).", "rough r²SCAN bands, with their saddles and descents, in our DFT code, 25 runs (169 atoms): 775 to 6,031 s each on 4 vCPUs (AMD EPYC, Intel Xeon).", "r²SCAN saddle search and single point, in our DFT code, 2 runs (169 atoms): 334 to 547 s each on 8 vCPUs (Intel Xeon).", "single points in HSE06, DD-PBE0, HISS, with the search for lower states, in our DFT code, 4 runs (169 atoms): 44 to 47 s each on one H100.", "HSE06 saddle search and single point, in our DFT code, 2 runs (169 atoms): 42 to 58 s each on one H100.", "r²SCAN relaxation and single point, in our DFT code, 2 runs (169 atoms): 201 to 380 s each on 8 vCPUs (AMD EPYC, Intel Xeon).", "HSE06 relaxation and single point, in our DFT code, 2 runs (169 atoms): 31 to 35 s each on one H100.", "the whole cell's rough r²SCAN force constants, by finite differences, in our DFT code, 5 runs (169 atoms): 187 to 236 s each on one H100.", "single points in r²SCAN, HSE06, DD-PBE0, HISS, with the search for lower states, in our DFT code, 3 runs (169 atoms): 47 to 57 s each on one H100."]}